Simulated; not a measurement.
{"material": "C2/c Bi₂Se₃O₁₀(100) on Fm-3m PbS(111)", "family": "junctions of semiconductors and insulators", "design": {"substrate": "PbS", "film": "Bi2Se3O10", "fit": 1}, "method": "One abrupt interface between two stoichiometric slabs in vacuum, at 0 K, with the film strained to the substrate. Indices are on the axes of each space group's standard setting. Each crystal was relaxed beforehand in r²SCAN+rVV10 in VASP. The learned potential PET-MAD ranked its faces and endings, and with D3 chose the arrangement, and but for magnetic metals and some other magnets set the film's thinning and inner displacements and each slab's far face, which DFT holds as they are. r²SCAN+rVV10 in our DFT code (PAW, 480 eV, dipole correction) relaxed up to 6 Å on each side of the interface, and the same atoms of each slab alone, for up to three pairs of endings. The values are those of the pair with the highest work of separation less the cost of its two cuts, which is the potential's less what the bare slabs gain in DFT. Band edges are those of the unstrained bulk crystals in HSE06, plus any spin–orbit shift, lined up by the atoms' potentials in each slab's middle, and followed to the interface along any field there. The spin–orbit shifts of PbS and Bi₂Se₃O₁₀ are HSE06's own, on that build. They're how far the whole zone's edges move, against the mean potential, when the coupling is turned on.", "check_against_measurements": {"summary": "The valence offsets were compared with published measurements on 103 pairs, whatever face was measured, and the conduction offsets on 40, many of them derived from measured gaps. They were 0.91 and 0.93 eV off (root mean square). Half of the valence offsets were within 0.38 eV, but 19 missed by over 1 eV, and the worst by 3.9 eV. Sorted afterwards, those with a face that is said to be made neutral by a partly filled plane, or with a warning of a field, did no better than predicting no change, and those with a gap of over 6 eV were about 1.2 eV off. The work and the dipole are unchecked. About a fifth of the library was added after this comparison: most of its magnets, ordered alloys and semimetals, every crystal of over 24 atoms, and those with Pr, Nd or a noble gas.", "properties": {"valence offset": {"bar": "missed, with a mean error in a change of 0.92 eV, against a bar of 0.35 and 1.76 for predicting no change", "least_change_taken_as_resolved": "0.95 eV"}, "conduction offset": {"bar": "missed, with a mean error in a change of 0.70 eV, against a bar of 0.35 and 1.42 for predicting no change", "least_change_taken_as_resolved": "0.95 eV"}}}, "known_limit": "Our DFT code often warns that a k-mesh, which is shifted off Γ, lacks the crystal's symmetry. For 107 bulk crystals with that warning, the HSE06 gaps were within 0.1 eV of VASP's. Its effect on the slabs is untested.", "warnings": ["Only those faces of Bi₂Se₃O₁₀ that have small cells were tried, so it may have one of lower energy.", "Nothing tests how far the two crystals would react in time, or whether this interface could be grown. Other faces, endings or oxygen contents can give very different values."], "caution": "Some of these results are doubtful; see the notes after them.", "substrate": {"formula": "PbS", "space_group": "Fm-3m", "lattice_lengths_A": [5.944, 5.944, 5.944], "face": "(111)", "cells_in_the_ending": 2, "outer_planes_before_relaxing": "Pb, S₂ at 1.7 Å", "on_the_relaxed_bare_face": "each element's outermost atom lies at a depth of 0.0 Å for Pb and 1.3 Å for S", "hse06_gap_eV": 0.3, "r2scan_rvv10_gap_without_spin_orbit_coupling_eV": 0.59, "spin_orbit_coupling_included": true, "bare_ionisation_energy_eV": 4.01, "bare_electron_affinity_eV": 3.71}, "film": {"formula": "Bi2Se3O10", "space_group": "C2/c", "lattice_lengths_A": [15.754, 7.417, 8.029], "face": "(100)", "cells_in_the_ending": 1, "outer_planes_before_relaxing": "O, SeO at 1.2 Å, O at 1.6 Å, O at 2.7 Å (the cut goes through a plane of Se₂O₄, and leaves it partly filled, with SeO₂)", "on_the_relaxed_bare_face": "each element's outermost atom lies at a depth of 0.0 Å for O, 0.6 Å for Se and 3.0 Å for Bi", "note": "The lattice lengths are the unstrained crystal's, and the bare levels the strained film's.", "hse06_gap_eV": 4.45, "r2scan_rvv10_gap_without_spin_orbit_coupling_eV": 3.95, "spin_orbit_coupling_included": true, "bare_ionisation_energy_eV": 9.04, "bare_electron_affinity_eV": 4.6}, "fit": "1 cell of Bi₂Se₃O₁₀(100) on 4 of PbS(111), with [010] along [1-21], in 61.2 Å² and 146 atoms; the film is strained by +4.7% and −1.8% in the plane and −1.2% along its normal", "values": {"valence_offset_eV": -4.39, "conduction_offset_eV": -0.25, "work_of_separation_J_per_m2": 0.24, "shortest_distance_across_A": 2.98, "interface_dipole_eV": 0.64, "alignment": "staggered (type II), with the lower conduction edge in Bi₂Se₃O₁₀ and the higher valence edge in PbS"}, "standard_errors": {}, "definitions": {"valence_offset_eV": "The film's valence edge less the substrate's.", "conduction_offset_eV": "The film's conduction edge less the substrate's.", "work_of_separation_J_per_m2": "The energy to part the interface into two relaxed slabs, with the film still strained.", "shortest_distance_across_A": "The shortest distance between an atom of the substrate and one of the film.", "interface_dipole_eV": "How far joining raises the film's levels against the substrate's, from where a common vacuum level puts them."}, "search": ["the learned potential PET-MAD, with D3's dispersion, relaxed 32 placings, and has a work of separation of 0.52 J/m² for this one", "PbS(111) is made neutral by a partly filled outer plane, and ends, before relaxing and in 2 cells of its face, in Pb, S₂ at 1.7 Å", "Bi₂Se₃O₁₀ ends, before relaxing and in one cell of its face, in O, SeO at 1.2 Å, O at 1.6 Å, O at 2.7 Å (the cut goes through a plane of Se₂O₄, and leaves it partly filled, with SeO₂)"], "other_endings": [], "bonding": "shortest distance across 2.98 Å (O–Pb, the film's atom first); contacts within 1.17 times their covalent radii and 0.7 Å of both atoms' shortest: none", "structure": {"cell_A": [[0.0, 7.28, 0.0], [-8.407, 0.0, 0.0], [0.0, 0.0, 60.48]], "symbols": "Pb S S Pb Pb S S Pb Pb S S Pb Pb S S Pb Pb S S Pb Pb S S Pb Pb S S Pb Pb S S Pb Pb S S Pb Pb S S Pb Pb S S Pb Pb S S Pb Pb S S Pb Pb S S Pb O O Se O O Se Se O O Bi Bi O O O O O O O O Bi Bi O O Se Se O O O O Se Se O O O O Se Se O O Bi Bi O O O O O O O O Bi Bi O O Se Se O O O O Se Se O O O O Se Se O O Bi Bi O O O O O O O O Bi Bi O O Se Se O O Se O O", "substrate_atoms": 56, "positions_from_the_learned_potential_A": [[-2.1, 6.24, 6.73], [-4.2, 5.03, 8.04], [-2.11, 1.09, 8.25], [-4.21, 0.05, 9.88], [-2.1, 3.64, 9.89], [-2.1, 5.99, 11.65], [-4.2, 2.51, 11.55], [-2.1, 1.21, 13.33], [-4.2, 4.85, 13.33], [-4.2, 0.0, 15.05], [-2.1, 3.64, 15.05], [-4.2, 2.43, 16.77], [-2.1, 6.07, 16.77], [-2.1, 1.21, 18.48], [-4.2, 4.85, 18.48], [-2.1, 3.64, 20.2], [-4.2, 0.0, 20.2], [-4.2, 2.43, 21.91], [-2.1, 6.07, 21.91], [-4.2, 4.85, 23.63], [-2.1, 1.21, 23.63], [-2.11, 3.71, 25.2], [-4.22, 7.19, 25.34], [-2.05, 6.08, 27.16], [-4.19, 2.38, 27.02], [-4.15, 4.6, 28.86], [-2.07, 1.28, 28.58], [-2.12, 3.37, 30.24], [-6.3, 6.24, 6.73], [-8.41, 5.03, 8.04], [-6.31, 1.09, 8.25], [-0.0, 0.05, 9.88], [-6.3, 3.64, 9.89], [-6.31, 5.99, 11.65], [-8.41, 2.51, 11.55], [-6.3, 1.21, 13.33], [-8.41, 4.85, 13.33], [0.0, 0.0, 15.05], [-6.3, 3.64, 15.05], [0.0, 2.43, 16.77], [-6.3, 6.07, 16.77], [-6.3, 1.21, 18.48], [-8.41, 4.85, 18.48], [-6.3, 3.64, 20.2], [0.0, 0.0, 20.2], [0.0, 2.43, 21.91], [-6.3, 6.07, 21.91], [0.0, 4.85, 23.63], [-6.3, 1.21, 23.63], [-6.3, 3.7, 25.22], [-8.39, 7.17, 25.37], [-6.33, 6.15, 27.16], [-0.0, 2.43, 27.03], [-0.04, 4.66, 28.87], [-6.34, 1.37, 28.54], [-6.2, 3.45, 30.26], [-2.59, 2.65, 53.75], [-0.96, 4.88, 53.71], [-2.24, 4.1, 53.14], [-3.62, 5.06, 52.96], [-2.0, 3.88, 51.43], [-3.05, 0.7, 51.63], [-7.34, 6.78, 51.59], [-1.41, 1.04, 51.28], [-5.76, 6.21, 51.69], [-0.21, 2.81, 50.6], [-4.22, 4.82, 50.75], [-4.01, 1.83, 50.77], [-8.15, 5.63, 50.6], [-7.18, 0.8, 50.42], [-3.17, 6.7, 50.42], [-6.35, 3.12, 49.16], [-2.19, 4.71, 48.9], [-1.27, 2.25, 48.83], [-5.56, 5.63, 48.89], [-5.12, 1.23, 48.85], [-0.8, 6.45, 48.73], [-3.83, 2.97, 48.19], [-7.99, 4.75, 48.02], [-2.21, 3.34, 47.86], [-6.3, 4.44, 47.97], [-3.14, 0.36, 47.54], [-7.35, 0.18, 47.51], [-5.88, 2.02, 46.41], [-1.62, 5.93, 46.42], [-7.23, 1.1, 46.14], [-3.02, 6.75, 46.16], [-4.36, 5.82, 45.89], [-0.22, 1.93, 45.88], [-7.11, 0.21, 44.76], [-2.9, 0.39, 44.78], [-8.24, 4.49, 44.4], [-4.03, 3.34, 44.38], [-6.57, 4.85, 44.33], [-2.35, 3.06, 44.27], [-5.27, 6.49, 43.52], [-1.07, 1.36, 43.52], [-0.6, 5.66, 43.41], [-4.83, 2.16, 43.43], [-4.06, 4.62, 43.18], [-8.21, 3.2, 43.2], [-3.02, 6.87, 41.93], [-7.28, 1.02, 41.91], [-6.48, 5.84, 41.7], [-2.24, 2.05, 41.69], [-1.8, 5.0, 41.59], [-6.0, 2.86, 41.59], [-0.51, 6.65, 40.79], [-4.72, 1.17, 40.85], [-7.25, 7.01, 40.72], [-3.04, 0.87, 40.74], [-8.37, 4.0, 40.36], [-4.17, 3.82, 40.33], [-2.7, 5.66, 39.23], [-6.84, 2.29, 39.24], [-4.05, 4.74, 38.96], [-8.25, 3.11, 38.98], [-1.18, 2.18, 38.71], [-5.45, 5.57, 38.7], [-3.93, 3.85, 37.58], [-8.13, 4.03, 37.6], [-4.9, 0.86, 37.31], [-0.78, 7.0, 37.19], [-3.26, 1.19, 37.04], [-7.49, 6.73, 37.07], [-1.97, 2.9, 36.39], [-6.26, 5.01, 36.45], [-5.77, 2.01, 36.35], [-1.55, 5.8, 36.26], [-0.78, 1.01, 35.97], [-4.95, 6.84, 36.17], [-8.28, 3.25, 34.71], [-4.0, 4.75, 34.74], [-3.14, 2.3, 34.45], [-7.39, 5.73, 34.51], [-6.85, 1.33, 34.63], [-2.83, 6.58, 34.46], [-5.69, 3.05, 33.76], [-1.4, 5.07, 33.52], [-4.03, 3.45, 33.56], [-8.19, 4.56, 33.57], [-5.1, 0.22, 33.58], [-3.3, 6.45, 32.11], [-4.72, 0.03, 31.93], [-5.91, 6.49, 31.22], [-4.42, 1.54, 31.34]], "relaxed_positions_A": [[-2.1, 6.24, 6.73], [-4.2, 5.03, 8.04], [-2.11, 1.09, 8.25], [-4.21, 0.05, 9.88], [-2.1, 3.64, 9.89], [-2.1, 5.99, 11.65], [-4.2, 2.51, 11.55], [-2.1, 1.21, 13.33], [-4.2, 4.85, 13.33], [-4.2, 0.0, 15.05], [-2.1, 3.64, 15.05], [-4.2, 2.43, 16.77], [-2.1, 6.07, 16.77], [-2.1, 1.21, 18.48], [-4.2, 4.85, 18.48], [-2.1, 3.64, 20.2], [-4.2, 0.0, 20.2], [-4.2, 2.43, 21.91], [-2.1, 6.07, 21.91], [-4.2, 4.85, 23.63], [-2.1, 1.21, 23.63], [-2.11, 3.71, 25.27], [-4.21, 7.21, 25.4], [-2.08, 6.06, 27.07], [-4.19, 2.36, 27.05], [-4.16, 4.68, 28.94], [-2.09, 1.26, 28.67], [-2.09, 3.4, 30.18], [-6.3, 6.24, 6.73], [-8.41, 5.03, 8.04], [-6.31, 1.09, 8.25], [-0.0, 0.05, 9.88], [-6.3, 3.64, 9.89], [-6.31, 5.99, 11.65], [-8.41, 2.51, 11.55], [-6.3, 1.21, 13.33], [-8.41, 4.85, 13.33], [0.0, 0.0, 15.05], [-6.3, 3.64, 15.05], [0.0, 2.43, 16.77], [-6.3, 6.07, 16.77], [-6.3, 1.21, 18.48], [-8.41, 4.85, 18.48], [-6.3, 3.64, 20.2], [0.0, 0.0, 20.2], [0.0, 2.43, 21.91], [-6.3, 6.07, 21.91], [0.0, 4.85, 23.63], [-6.3, 1.21, 23.63], [-6.3, 3.71, 25.3], [-8.4, 7.2, 25.42], [-6.31, 6.09, 27.06], [-0.01, 2.4, 27.05], [-0.03, 4.71, 28.89], [-6.33, 1.33, 28.61], [-6.28, 3.47, 30.15], [-2.6, 2.6, 53.76], [-0.96, 4.84, 53.72], [-2.25, 4.06, 53.14], [-3.62, 5.01, 52.97], [-2.01, 3.84, 51.44], [-3.06, 0.65, 51.64], [-7.34, 6.73, 51.59], [-1.42, 1.0, 51.29], [-5.77, 6.16, 51.7], [-0.21, 2.76, 50.61], [-4.22, 4.77, 50.76], [-4.02, 1.78, 50.78], [-8.15, 5.58, 50.61], [-7.19, 0.75, 50.43], [-3.17, 6.65, 50.43], [-6.36, 3.08, 49.17], [-2.2, 4.66, 48.91], [-1.28, 2.2, 48.83], [-5.56, 5.59, 48.89], [-5.13, 1.19, 48.86], [-0.8, 6.41, 48.74], [-3.83, 2.92, 48.2], [-8.0, 4.7, 48.02], [-2.22, 3.3, 47.86], [-6.3, 4.39, 47.97], [-3.15, 0.31, 47.55], [-7.36, 0.14, 47.52], [-5.89, 1.97, 46.41], [-1.62, 5.88, 46.42], [-7.24, 1.05, 46.15], [-3.03, 6.71, 46.16], [-4.37, 5.78, 45.89], [-0.23, 1.88, 45.89], [-7.12, 0.16, 44.76], [-2.91, 0.34, 44.79], [-8.24, 4.44, 44.4], [-4.04, 3.29, 44.38], [-6.58, 4.81, 44.34], [-2.35, 3.01, 44.27], [-5.28, 6.45, 43.52], [-1.08, 1.31, 43.53], [-0.6, 5.61, 43.42], [-4.84, 2.11, 43.44], [-4.06, 4.57, 43.18], [-8.21, 3.16, 43.21], [-3.03, 6.82, 41.94], [-7.28, 0.97, 41.92], [-6.49, 5.79, 41.71], [-2.24, 2.01, 41.69], [-1.8, 4.95, 41.6], [-6.01, 2.82, 41.6], [-0.52, 6.6, 40.8], [-4.73, 1.12, 40.85], [-7.26, 6.96, 40.73], [-3.05, 0.83, 40.75], [-8.37, 3.95, 40.37], [-4.17, 3.78, 40.34], [-2.71, 5.61, 39.23], [-6.85, 2.24, 39.24], [-4.06, 4.69, 38.97], [-8.25, 3.06, 38.98], [-1.19, 2.14, 38.71], [-5.45, 5.52, 38.71], [-3.93, 3.8, 37.58], [-8.13, 3.98, 37.61], [-4.87, 0.82, 37.28], [-0.78, 6.99, 37.17], [-3.25, 1.18, 36.97], [-7.49, 6.69, 37.1], [-1.95, 2.9, 36.28], [-6.28, 4.99, 36.37], [-5.79, 1.92, 36.3], [-1.51, 5.78, 36.26], [-0.74, 1.01, 35.96], [-4.89, 6.74, 36.21], [-8.31, 3.3, 34.71], [-3.97, 4.74, 34.71], [-3.09, 2.33, 34.36], [-7.37, 5.76, 34.5], [-6.84, 1.32, 34.52], [-2.88, 6.6, 34.41], [-5.68, 3.09, 33.81], [-1.38, 5.14, 33.5], [-4.04, 3.46, 33.5], [-8.2, 4.6, 33.54], [-5.06, 0.23, 33.66], [-3.36, 6.41, 32.17], [-4.75, 0.04, 31.96], [-6.0, 6.52, 31.34], [-4.41, 1.55, 31.45]], "largest_force_eV_per_A": 0.072}, "notes_on_the_results": {"warnings": ["PbS's bare levels, and so the dipole, are those of its partly filled plane, and may be far from a real surface's. So may the line-up, where the crystals hardly bond.", "Spin–orbit coupling may close or invert PbS's gap, so its edges may be out by a few tenths of an eV.", "Bi₂Se₃O₁₀'s bare levels, and so the dipole, are those of its partly filled plane, and may be far from a real surface's. So may the line-up, where the crystals hardly bond.", "The joined cell has rearranged, moving an atom of O in Bi₂Se₃O₁₀ by 1.7 Å, and another search could end elsewhere.", "Alone, the slab of Bi₂Se₃O₁₀ has rearranged, moving an atom of O by 1.7 Å, much as in the joined cell. Its bare levels are that slab's, and the work is measured against it.", "The comparison with measurements had no search of the whole zone, and took every spin–orbit shift from r²SCAN, so it doesn't test how the edges of PbS and Bi₂Se₃O₁₀ are found here."]}, "run_times": ["structure search with the learned potential PET-MAD and D3 (146 atoms): 667 s on 16 vCPUs (AMD EPYC).", "r²SCAN+rVV10 potentials and edges of a bulk crystal in our DFT code, 2 runs (2 to 30 atoms): 5 to 12 s each on 16 vCPUs (AMD EPYC).", "HSE06 band edges of a bulk crystal in our DFT code (2 atoms): 8 s on 16 vCPUs (AMD EPYC).", "HSE06 band edges of a bulk crystal in our DFT code (30 atoms): 10 s on 60 vCPUs (AMD EPYC).", "r²SCAN+rVV10 relaxation of a slab in our DFT code, 3 runs (56 to 146 atoms): 75 to 379 s each on 16 vCPUs (Intel Xeon).", "r²SCAN+rVV10 single point of a slab in our DFT code, 3 runs (56 to 146 atoms): 60 to 392 s each on 16 vCPUs (Intel Xeon).", "HSE06 band edges of PbS, at listed points and over the zone, in our DFT code (2 atoms): 9 s on 16 vCPUs (AMD EPYC).", "HSE06 band edges of PbS over the zone, without and with spin–orbit coupling, each started from r²SCAN, in our DFT code (2 atoms): 54 s on 16 vCPUs (Intel Xeon).", "HSE06 band edges of Bi₂Se₃O₁₀, at listed points and over the zone, in our DFT code (30 atoms): 31 s on 16 vCPUs (Intel Xeon).", "HSE06 band edges of Bi₂Se₃O₁₀ over the zone, without and with spin–orbit coupling, each started from r²SCAN, in our DFT code (30 atoms): 659 s on 16 vCPUs (Intel Xeon)."]}